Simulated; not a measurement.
{"formula": "Na3EuI6", "space_group": "C2", "property": "Bader charges", "method": {"name": "r²SCAN+rVV10, with Bader's analysis of the density", "program": "our DFT code", "known_error": "In our tests on over 100 crystals, our DFT code's and VASP's mean charges of an element differed by 0.01 e in the median, and by about 0.3 e at most, in perchlorates, where our DFT code's match a calculation with all the electrons."}, "notes": ["A Bader charge is not an oxidation state: in a salt it's usually smaller, and in an alloy it also counts how the atoms share the space.", "Our own script averages the atoms' charges, and gives any maximum of the density on a bond between two like atoms of a non-metal or metalloid to those atoms.", "The values leave out spin–orbit coupling.", "The remaining notes are on the crystal's structure and ground state.", "r²SCAN can make the volume of a compound of divalent Eu 5% too small.", "r²SCAN puts europium's filled 4f states too high, so the real gap may be much wider than r²SCAN's.", "r²SCAN+rVV10 can choose the wrong magnetic order, or give one to a crystal that really has none."], "values": {"mean_charges_e": {"Na": 0.86, "Eu": 1.72, "I": -0.72}, "mean_basin_volumes_Å3": {"Na": 10.0, "Eu": 19.8, "I": 54.2}}, "structure": {"cell": {"a": 7.886, "b": 13.632, "c": 7.529, "beta": 110.51}, "sites": [["Na", "2a", 0, 0, 0], ["Na", "2a", 0, 0.3352, 0], ["Na", "2b", 0, 0.8356, 0.5], ["Eu", "2a", 0, 0.6657, 0], ["I", "4c", 0.2472, 0.8303, 0.2494], ["I", "4c", 0.2453, 0.6675, 0.7529], ["I", "4c", 0.2483, 0.5036, 0.2516]], "relaxed_in": "r²SCAN+rVV10", "starting_structure": "a guess, made by putting other elements into another crystal's structure, and relaxing or resizing it with learned potentials"}, "ground_state": {"method": "r²SCAN+rVV10", "program": "our DFT code", "energy_above_hull_meV_per_atom": 45, "magnetic_order": "antiferromagnetic"}, "run_times": {"this_property": ["Our DFT code, r²SCAN+rVV10 single point with Bader charges (20 atoms, 135 k-points, spin-polarised): 5.3 min on 16 vCPUs (Intel Xeon)."]}}